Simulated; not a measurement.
{"material": "P-4m2 Si₃Ge(112) [diamond structure (110)] on R-3m KLaO₂(10-14)", "family": "junctions of semiconductors and insulators", "design": {"substrate": "KLaO2", "film": "Si3Ge", "fit": 1}, "method": "One abrupt interface between two stoichiometric slabs in vacuum, at 0 K, with the film strained to the substrate. Indices are on the axes of each space group's standard setting. Each crystal was relaxed beforehand in r²SCAN+rVV10 in VASP. The learned potential PET-MAD ranked its faces and endings, and with D3 chose the arrangement, and but for magnetic metals and some other magnets set the film's thinning and inner displacements and each slab's far face, which DFT holds as they are. r²SCAN+rVV10 in our DFT code (PAW, 480 eV, dipole correction) relaxed up to 6 Å on each side of the interface, and the same atoms of each slab alone, for up to three pairs of endings. The values are those of the pair with the highest work of separation less the cost of its two cuts, which is the potential's less what the bare slabs gain in DFT. Band edges are those of the unstrained bulk crystals in HSE06, plus any spin–orbit shift from r²SCAN in VASP, lined up by the atoms' potentials in each slab's middle, and followed to the interface along any field there.", "check_against_measurements": {"summary": "The valence offsets were compared with published measurements on 103 pairs, whatever face was measured, and the conduction offsets on 40, many of them derived from measured gaps. They were 0.91 and 0.93 eV off (root mean square). Half of the valence offsets were within 0.38 eV, but 19 missed by over 1 eV, and the worst by 3.9 eV. Sorted afterwards, those with a face that is said to be made neutral by a partly filled plane, or with a warning of a field, did no better than predicting no change, and those with a gap of over 6 eV were about 1.2 eV off. The work and the dipole are unchecked. About a fifth of the library was added after this comparison: most of its magnets, ordered alloys and semimetals, every crystal of over 24 atoms, and those with Pr, Nd or a noble gas.", "properties": {"valence offset": {"bar": "missed, with a mean error in a change of 0.92 eV, against a bar of 0.35 and 1.76 for predicting no change", "least_change_taken_as_resolved": "0.95 eV"}, "conduction offset": {"bar": "missed, with a mean error in a change of 0.70 eV, against a bar of 0.35 and 1.42 for predicting no change", "least_change_taken_as_resolved": "0.95 eV"}}}, "known_limit": "Our DFT code often warns that a k-mesh, which is shifted off Γ, lacks the crystal's symmetry. For 107 bulk crystals with that warning, the HSE06 gaps were within 0.1 eV of VASP's. Its effect on the slabs is untested.", "warnings": ["Si₃Ge is a small ordered cell, which stands for a crystal whose mixed atoms are usually disordered. Its gap and band edges may differ from a random one's by a few tenths of an eV.", "Nothing tests how far the two crystals would react in time, or whether this interface could be grown. Other faces, endings or oxygen contents can give very different values."], "caution": "Some of these results are doubtful; see the notes after them.", "substrate": {"formula": "KLaO2", "space_group": "R-3m", "lattice_lengths_A": [3.703, 3.703, 18.497], "face": "(10-14)", "cells_in_the_ending": 1, "outer_planes_before_relaxing": "KLaO, O at 0.4 Å, KLaO at 2.8 Å", "on_the_relaxed_bare_face": "each element's outermost atom lies at a depth of 0.0 Å for K, 0.1 Å for O and 0.1 Å for La", "hse06_gap_eV": 5.13, "r2scan_rvv10_gap_without_spin_orbit_coupling_eV": 4.18, "spin_orbit_coupling_included": true, "bare_ionisation_energy_eV": 4.74, "bare_electron_affinity_eV": -0.39}, "film": {"formula": "Si3Ge", "space_group": "P-4m2", "lattice_lengths_A": [3.868, 3.868, 5.496], "face": "(112)", "cells_in_the_ending": 1, "outer_planes_before_relaxing": "Si₃Ge, Si₃Ge at 2.0 Å", "on_the_relaxed_bare_face": "each element's outermost atom lies at a depth of 0.0 Å for Ge and 0.3 Å for Si", "note": "The lattice lengths are the unstrained crystal's, and the bare levels the strained film's.", "hse06_gap_eV": 0.82, "r2scan_rvv10_gap_without_spin_orbit_coupling_eV": 0.47, "spin_orbit_coupling_included": true, "bare_ionisation_energy_eV": 5.22, "bare_electron_affinity_eV": 4.39}, "fit": "2 cells of Si₃Ge(112) on 3 of KLaO₂(10-14), with [11-1] along [20-2-1], in 83.4 Å² and 188 atoms; the film is strained by +1.6% and −3.2% in the plane and +0.1% along its normal", "values": {"valence_offset_eV": 2.56, "conduction_offset_eV": -1.75, "work_of_separation_J_per_m2": 0.9, "shortest_distance_across_A": 1.66, "interface_dipole_eV": 3.04, "alignment": "straddling (type I), with the lower conduction edge in Si₃Ge and the higher valence edge in Si₃Ge"}, "standard_errors": {}, "definitions": {"valence_offset_eV": "The film's valence edge less the substrate's.", "conduction_offset_eV": "The film's conduction edge less the substrate's.", "work_of_separation_J_per_m2": "The energy to part the interface into two relaxed slabs, with the film still strained.", "shortest_distance_across_A": "The shortest distance between an atom of the substrate and one of the film.", "interface_dipole_eV": "How far joining raises the film's levels against the substrate's, from where a common vacuum level puts them."}, "search": ["the learned potential PET-MAD, with D3's dispersion, relaxed 32 placings, and has a work of separation of 0.95 J/m² for this one", "KLaO₂ ends, before relaxing and in one cell of its face, in KLaO, O at 0.4 Å, KLaO at 2.8 Å", "Si₃Ge ends, before relaxing and in one cell of its face, in Si₃Ge, Si₃Ge at 2.0 Å", "Si₃Ge's indices are on its ordered cell's axes, and its (112) is the (110) face of its parent diamond structure", "the far face of Si₃Ge, away from the interface, is capped with hydrogen, which the count of atoms includes"], "other_endings": [], "bonding": "shortest distance across 1.66 Å (Si–O, the film's atom first); contacts within 1.17 times their covalent radii and 0.7 Å of both atoms' shortest: Si–O 1.2 per nm² at 1.66 Å, Ge–O 1.2 per nm² at 1.90 Å, Si–La 4.8 per nm² at 3.27–3.59 Å, Si–K 3.6 per nm² at 3.31–3.56 Å, Ge–K 1.2 per nm² at 3.34 Å, Ge–La 1.2 per nm² at 3.35 Å", "structure": {"cell_A": [[0.0, 7.503, 0.0], [-11.11, 0.0, 0.0], [0.0, 0.0, 56.0]], "symbols": "O K La O O K La O O K La O O K La O O K La O O K La O O K La O O K La O O K La O O K La O O K La O O K La O O K La O O K La O O K La O O K La O O K La O O K La O O K La O O K La O O K La O Si Ge Si Si Si Ge Si Si Si Ge Si Si Si Ge Si Si Si Ge Si Si Si Ge Si Si Si Ge Si Si Si Ge Si Si Si Ge Si Si Si Ge Si Si Si Ge Si Si Si Ge Si Si H H H H Si Ge Si Si Si Ge Si Si Si Ge Si Si Si Ge Si Si Si Ge Si Si Si Ge Si Si Si Ge Si Si Si Ge Si Si Si Ge Si Si Si Ge Si Si Si Ge Si Si Si Ge Si Si H H H H", "substrate_atoms": 84, "positions_from_the_learned_potential_A": [[-5.56, 6.31, 7.32], [-3.7, 4.12, 7.22], [-3.7, 0.26, 7.38], [-5.56, 1.93, 7.57], [-7.4, 0.55, 9.72], [-5.55, 5.88, 9.99], [-5.56, 2.17, 9.92], [-3.7, 3.74, 10.17], [-5.55, 2.35, 12.4], [-3.7, 0.19, 12.6], [-3.7, 3.94, 12.6], [-5.55, 5.54, 12.79], [-7.41, 4.18, 15.04], [-5.55, 2.02, 15.23], [-5.55, 5.77, 15.23], [-3.7, 7.37, 15.43], [-5.55, 6.01, 17.67], [-3.7, 3.85, 17.87], [-3.7, 0.1, 17.87], [-5.55, 1.69, 18.06], [-7.43, 0.28, 20.26], [-5.5, 5.58, 20.53], [-5.55, 1.85, 20.55], [-3.71, 3.42, 20.83], [-5.58, 1.97, 22.89], [-7.43, 7.33, 23.21], [-7.39, 3.7, 23.2], [-5.5, 5.05, 23.06], [-1.85, 6.31, 7.32], [-11.11, 4.12, 7.22], [-0.0, 0.26, 7.38], [-1.85, 1.93, 7.57], [-3.7, 0.55, 9.72], [-1.85, 5.88, 9.99], [-1.85, 2.17, 9.92], [-0.0, 3.74, 10.17], [-1.85, 2.35, 12.4], [-0.0, 0.19, 12.6], [-0.0, 3.94, 12.6], [-1.85, 5.54, 12.79], [-3.7, 4.18, 15.04], [-1.85, 2.02, 15.23], [-1.85, 5.77, 15.23], [-0.0, 7.37, 15.43], [-1.85, 6.01, 17.67], [-0.0, 3.85, 17.87], [-0.0, 0.1, 17.87], [-1.85, 1.69, 18.06], [-3.68, 0.26, 20.24], [-1.89, 5.65, 20.51], [-1.86, 1.89, 20.57], [-0.01, 3.54, 20.71], [-1.77, 2.29, 22.85], [-4.07, 7.18, 23.93], [-3.85, 3.44, 23.37], [-2.23, 5.16, 24.42], [-9.26, 6.31, 7.32], [-7.4, 4.12, 7.22], [-7.41, 0.26, 7.38], [-9.26, 1.93, 7.57], [-11.11, 0.55, 9.72], [-9.26, 5.88, 9.99], [-9.26, 2.17, 9.92], [-7.41, 3.74, 10.17], [-9.26, 2.35, 12.4], [-7.41, 0.19, 12.6], [-7.41, 3.94, 12.6], [-9.26, 5.54, 12.79], [-11.11, 4.18, 15.04], [-9.26, 2.02, 15.23], [-9.26, 5.77, 15.23], [-7.41, 7.37, 15.43], [-9.26, 6.01, 17.67], [-7.41, 3.85, 17.87], [-7.41, 0.1, 17.87], [-9.26, 1.69, 18.06], [-11.11, 0.28, 20.27], [-9.23, 5.65, 20.48], [-9.26, 1.9, 20.5], [-7.4, 3.43, 20.76], [-9.34, 2.16, 22.82], [-10.87, 0.11, 23.54], [-10.99, 3.72, 23.14], [-9.25, 5.22, 23.07], [-8.81, 5.35, 47.55], [-10.16, 3.43, 47.53], [-10.17, 7.22, 47.52], [-8.75, 1.55, 47.51], [-0.45, 7.23, 45.63], [-7.41, 5.32, 45.62], [-7.4, 1.58, 45.6], [-0.43, 3.43, 45.59], [-8.78, 1.6, 43.7], [-10.18, 7.2, 43.68], [-10.18, 3.46, 43.67], [-8.76, 5.31, 43.66], [-0.44, 3.48, 41.76], [-7.41, 1.58, 41.74], [-7.4, 5.34, 41.74], [-0.43, 7.19, 41.72], [-8.77, 5.35, 39.82], [-10.18, 3.45, 39.8], [-10.18, 7.21, 39.8], [-8.77, 1.56, 39.78], [-0.44, 7.21, 37.88], [-7.41, 5.32, 37.86], [-7.4, 1.57, 37.86], [-0.43, 3.42, 37.84], [-8.77, 1.58, 35.94], [-10.18, 7.18, 35.92], [-10.18, 3.44, 35.92], [-8.77, 5.29, 35.9], [-0.44, 3.44, 34.0], [-7.41, 1.55, 33.98], [-7.4, 5.3, 33.97], [-0.43, 7.16, 33.96], [-8.77, 5.31, 32.06], [-10.18, 3.41, 32.04], [-10.18, 7.17, 32.03], [-8.77, 1.52, 32.01], [-0.44, 7.19, 30.13], [-7.43, 5.3, 30.08], [-7.38, 1.54, 30.09], [-0.47, 3.41, 30.11], [-8.73, 1.59, 28.16], [-10.19, 7.21, 28.16], [-10.23, 3.38, 28.22], [-8.85, 5.24, 28.12], [-0.29, 3.29, 26.24], [-7.62, 1.69, 26.03], [-7.2, 5.2, 26.48], [-0.9, 7.24, 26.64], [-7.94, 5.35, 48.76], [-11.06, 3.4, 48.78], [-11.02, 7.25, 48.75], [-7.9, 1.54, 48.74], [-3.26, 5.35, 47.55], [-4.61, 3.43, 47.53], [-4.62, 7.22, 47.52], [-3.2, 1.55, 47.51], [-6.0, 7.23, 45.63], [-1.85, 5.32, 45.62], [-1.85, 1.58, 45.6], [-5.99, 3.43, 45.59], [-3.22, 1.6, 43.7], [-4.63, 7.2, 43.68], [-4.63, 3.46, 43.67], [-3.21, 5.31, 43.66], [-5.99, 3.48, 41.76], [-1.85, 1.58, 41.74], [-1.85, 5.34, 41.74], [-5.99, 7.19, 41.72], [-3.22, 5.35, 39.82], [-4.63, 3.45, 39.8], [-4.62, 7.21, 39.8], [-3.21, 1.56, 39.78], [-5.99, 7.21, 37.88], [-1.85, 5.32, 37.86], [-1.85, 1.57, 37.86], [-5.99, 3.42, 37.84], [-3.22, 1.58, 35.94], [-4.63, 7.18, 35.92], [-4.62, 3.44, 35.92], [-3.21, 5.29, 35.9], [-5.99, 3.44, 34.0], [-1.85, 1.55, 33.98], [-1.85, 5.3, 33.97], [-5.99, 7.16, 33.96], [-3.22, 5.31, 32.06], [-4.63, 3.41, 32.04], [-4.62, 7.17, 32.03], [-3.21, 1.52, 32.01], [-5.97, 7.18, 30.1], [-1.89, 5.31, 30.02], [-1.84, 1.54, 30.11], [-5.99, 3.41, 30.06], [-3.15, 1.6, 28.17], [-4.56, 7.2, 28.14], [-4.6, 3.42, 28.16], [-3.16, 5.27, 27.94], [-5.84, 3.36, 26.18], [-2.08, 1.66, 26.01], [-1.67, 5.15, 25.97], [-6.38, 7.29, 26.63], [-2.38, 5.35, 48.76], [-5.5, 3.4, 48.78], [-5.46, 7.25, 48.75], [-2.34, 1.54, 48.74]], "relaxed_positions_A": [[-5.56, 6.31, 7.32], [-3.7, 4.12, 7.22], [-3.7, 0.26, 7.38], [-5.56, 1.93, 7.57], [-7.4, 0.55, 9.72], [-5.55, 5.88, 9.99], [-5.56, 2.17, 9.92], [-3.7, 3.74, 10.17], [-5.55, 2.35, 12.4], [-3.7, 0.19, 12.6], [-3.7, 3.94, 12.6], [-5.55, 5.54, 12.79], [-7.41, 4.18, 15.04], [-5.55, 2.02, 15.23], [-5.55, 5.77, 15.23], [-3.7, 7.37, 15.43], [-5.55, 6.01, 17.67], [-3.7, 3.85, 17.87], [-3.7, 0.1, 17.87], [-5.55, 1.69, 18.06], [-7.43, 0.32, 20.29], [-5.55, 5.61, 20.42], [-5.55, 1.89, 20.5], [-3.61, 3.45, 20.87], [-5.56, 2.04, 22.81], [-7.37, 7.33, 23.1], [-7.4, 3.7, 23.16], [-5.54, 5.15, 22.92], [-1.85, 6.31, 7.32], [-11.11, 4.12, 7.22], [-0.0, 0.26, 7.38], [-1.85, 1.93, 7.57], [-3.7, 0.55, 9.72], [-1.85, 5.88, 9.99], [-1.85, 2.17, 9.92], [-0.0, 3.74, 10.17], [-1.85, 2.35, 12.4], [0.0, 0.19, 12.6], [0.0, 3.94, 12.6], [-1.85, 5.54, 12.79], [-3.7, 4.18, 15.04], [-1.85, 2.02, 15.23], [-1.85, 5.77, 15.23], [0.0, 7.37, 15.43], [-1.85, 6.01, 17.67], [0.0, 3.85, 17.87], [0.0, 0.1, 17.87], [-1.85, 1.69, 18.06], [-3.67, 0.28, 20.29], [-1.89, 5.64, 20.5], [-1.84, 1.81, 20.6], [-0.1, 3.54, 20.87], [-1.58, 1.88, 23.1], [-4.13, 7.28, 23.63], [-3.93, 3.65, 23.25], [-2.16, 5.22, 24.26], [-9.26, 6.31, 7.32], [-7.4, 4.12, 7.22], [-7.41, 0.26, 7.38], [-9.26, 1.93, 7.57], [-11.11, 0.55, 9.72], [-9.26, 5.88, 9.99], [-9.26, 2.17, 9.92], [-7.41, 3.74, 10.17], [-9.26, 2.35, 12.4], [-7.41, 0.19, 12.6], [-7.41, 3.94, 12.6], [-9.26, 5.54, 12.79], [-11.11, 4.18, 15.04], [-9.26, 2.02, 15.23], [-9.26, 5.77, 15.23], [-7.41, 7.37, 15.43], [-9.26, 6.01, 17.67], [-7.41, 3.85, 17.87], [-7.41, 0.1, 17.87], [-9.26, 1.69, 18.06], [-11.11, 0.29, 20.29], [-9.25, 5.65, 20.47], [-9.26, 1.91, 20.5], [-7.42, 3.46, 20.72], [-9.34, 2.21, 22.83], [-10.59, -0.0, 23.59], [-10.96, 3.74, 23.2], [-9.26, 5.2, 23.08], [-8.67, 5.34, 47.35], [-10.02, 3.42, 47.32], [-10.03, 7.21, 47.31], [-8.61, 1.54, 47.31], [-0.31, 7.22, 45.43], [-7.27, 5.31, 45.42], [-7.26, 1.57, 45.4], [-0.29, 3.42, 45.39], [-8.64, 1.59, 43.49], [-10.04, 7.19, 43.48], [-10.04, 3.45, 43.47], [-8.62, 5.29, 43.45], [-0.3, 3.47, 41.56], [-7.26, 1.57, 41.54], [-7.26, 5.33, 41.54], [-0.29, 7.18, 41.52], [-8.63, 5.33, 39.62], [-10.04, 3.44, 39.6], [-10.04, 7.19, 39.59], [-8.62, 1.54, 39.58], [-0.3, 7.2, 37.68], [-7.26, 5.3, 37.66], [-7.26, 1.56, 37.65], [-0.29, 3.41, 37.63], [-8.63, 1.56, 35.73], [-10.04, 7.17, 35.72], [-10.04, 3.42, 35.71], [-8.62, 5.28, 35.69], [-0.3, 3.43, 33.79], [-7.26, 1.53, 33.77], [-7.26, 5.29, 33.77], [-0.29, 7.15, 33.75], [-8.63, 5.3, 31.85], [-10.04, 3.4, 31.83], [-10.04, 7.16, 31.83], [-8.62, 1.51, 31.81], [-0.29, 7.15, 29.94], [-7.3, 5.28, 29.83], [-7.28, 1.53, 29.89], [-0.31, 3.41, 29.92], [-8.65, 1.55, 27.97], [-10.16, 7.23, 27.89], [-10.14, 3.35, 27.96], [-8.79, 5.26, 27.85], [-0.9, 3.19, 26.52], [-7.56, 1.71, 25.85], [-6.96, 5.21, 26.39], [-1.05, 7.52, 26.51], [-7.8, 5.34, 48.56], [-10.92, 3.38, 48.57], [-10.88, 7.24, 48.55], [-7.76, 1.53, 48.53], [-3.12, 5.34, 47.35], [-4.47, 3.42, 47.32], [-4.48, 7.21, 47.31], [-3.06, 1.54, 47.31], [-5.86, 7.22, 45.43], [-1.71, 5.31, 45.42], [-1.71, 1.57, 45.4], [-5.85, 3.42, 45.39], [-3.08, 1.59, 43.49], [-4.49, 7.19, 43.48], [-4.49, 3.45, 43.47], [-3.07, 5.29, 43.45], [-5.85, 3.47, 41.56], [-1.71, 1.57, 41.54], [-1.71, 5.33, 41.54], [-5.85, 7.18, 41.52], [-3.08, 5.33, 39.62], [-4.49, 3.44, 39.6], [-4.48, 7.19, 39.59], [-3.07, 1.54, 39.58], [-5.85, 7.2, 37.68], [-1.71, 5.3, 37.66], [-1.71, 1.56, 37.65], [-5.85, 3.41, 37.63], [-3.08, 1.56, 35.73], [-4.49, 7.17, 35.72], [-4.48, 3.42, 35.71], [-3.07, 5.28, 35.69], [-5.85, 3.43, 33.79], [-1.71, 1.53, 33.77], [-1.71, 5.29, 33.77], [-5.85, 7.15, 33.75], [-3.08, 5.3, 31.85], [-4.49, 3.4, 31.83], [-4.48, 7.16, 31.83], [-3.07, 1.51, 31.81], [-5.85, 7.2, 29.87], [-1.76, 5.29, 29.82], [-1.66, 1.52, 29.94], [-5.83, 3.36, 29.84], [-2.62, 1.6, 27.8], [-4.39, 7.3, 27.89], [-4.45, 3.3, 27.92], [-3.16, 5.24, 27.82], [-5.71, 3.29, 25.97], [-2.0, 1.68, 24.95], [-1.71, 5.32, 25.85], [-6.27, 7.36, 26.47], [-2.24, 5.34, 48.56], [-5.36, 3.38, 48.57], [-5.32, 7.24, 48.55], [-2.2, 1.53, 48.53]], "largest_force_eV_per_A": 0.051}, "notes_on_the_results": {"warnings": ["Alone, the slab of Si₃Ge has states deep in its gap, as a face that isn't fully reconstructed does. Its bare levels, the dipole and the work may therefore be far from a real surface's, and so may the line-up where the crystals hardly bond."]}, "run_times": ["structure search with the learned potential PET-MAD and D3 (188 atoms): 280 s on 16 vCPUs (Intel Xeon).", "r²SCAN+rVV10 potentials and edges of a bulk crystal in our DFT code, 2 runs (4 atoms): 4 s each on 16 vCPUs (AMD EPYC).", "HSE06 band edges of a bulk crystal in our DFT code, 2 runs (4 atoms): 6 to 7 s each on 16 vCPUs (AMD EPYC).", "r²SCAN+rVV10 relaxation of a slab in our DFT code (188 atoms): 2,860 s on 16 vCPUs (AMD EPYC).", "r²SCAN+rVV10 relaxation of a slab in our DFT code, 3 runs (84 to 188 atoms): 62 to 709 s each on 16 vCPUs (AMD EPYC, Intel Xeon).", "r²SCAN+rVV10 single point of a slab in our DFT code, 3 runs (84 to 188 atoms): 42 to 341 s each on 16 vCPUs (AMD EPYC)."]}